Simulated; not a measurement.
{"material": "amorphous Ge₃₂Ga₉Se₅₉", "family": "chalcogenide glasses", "design": {"Ge": 32, "As": 0, "Sb": 0, "Si": 0, "Ga": 9, "chalcogens": {"Se": 100}}, "nominal_atomic_percent": {"Ge": 32, "Ga": 9, "Se": 59.0}, "method": "One small cell of this glass, which a learned potential quenched from the melt. r²SCAN-D3 in the DFT code relaxed the atoms without spin, in a cell whose volume the potential had set, and HSE06 was run on the result. A gap lies between a cell's highest filled and lowest empty levels at Γ. The gap without tail states leaves about four orbitals per hundred atoms out of each band. The formation energy is from the elements' crystals, with no correction. The quench is many orders of magnitude faster than any real melt's, and the glass has no hydrogen or pores, so a deposited film may be denser or lighter. This composition may crystallise or unmix when it is really melted. In tests r²SCAN-D3 lowered the potential's resting cells by 20 to 75 meV/atom, so the potential's structures are approximate.", "check_against_measurements": "None of these values has been checked against measurements.", "atoms_in_the_cell": {"Ga": 8, "Ge": 26, "Se": 48}, "shows_crystalline_order": false, "formation_energy_ev_per_atom": -0.289, "r2scan_gap_ev": 1.281, "r2scan_gap_without_tail_states_ev": 1.89, "hse06_gap_ev": 1.703, "hse06_gap_without_tail_states_ev": 2.366, "relaxation": {"converged": true, "steps": 31, "energy_change_ev": -2.279, "largest_force_left_ev_per_angstrom": 0.032}, "structure_from_the_learned_potential": {"cubic_cell_side_angstrom": 13.189, "positions_angstrom": {"Ga": [[10.284, 5.826, 4.099], [7.522, 11.97, 5.548], [0.45, 5.844, 2.585], [4.272, 11.141, 7.079], [12.981, 3.392, 5.234], [4.027, 12.572, 3.802], [2.049, 0.809, 0.309], [10.845, 10.997, 7.272]], "Ge": [[9.305, 2.51, 4.643], [10.358, 7.408, 1.097], [0.976, 10.301, 8.477], [12.212, 7.744, 9.379], [8.618, 11.992, 0.085], [10.798, 4.048, 7.239], [4.742, 8.809, 12.6], [8.274, 2.256, 11.18], [11.292, 1.16, 0.658], [4.477, 8.194, 10.125], [10.079, 10.474, 10.33], [1.561, 2.713, 10.515], [2.548, 5.408, 8.461], [8.296, 2.387, 1.627], [1.623, 9.056, 5.062], [2.76, 10.726, 0.886], [5.58, 9.009, 3.644], [7.004, 2.718, 7.71], [3.136, 3.048, 3.084], [3.799, 6.359, 2.81], [7.538, 12.278, 9.162], [4.767, 3.475, 6.37], [9.443, 9.119, 4.185], [5.859, 4.997, 9.588], [11.734, 3.375, 10.894], [7.613, 6.552, 11.972]], "Se": [[8.954, 4.925, 5.968], [6.747, 10.729, 7.497], [10.066, 4.321, 9.463], [3.116, 11.065, 9.185], [12.816, 5.165, 6.84], [6.262, 11.513, 3.502], [1.867, 6.547, 4.461], [3.752, 5.849, 10.732], [12.729, 7.448, 1.11], [3.881, 0.039, 6.063], [1.28, 11.879, 12.695], [6.147, 1.01, 9.36], [2.094, 11.311, 3.092], [11.922, 4.202, 3.192], [10.908, 12.5, 12.442], [13.01, 9.804, 10.517], [6.878, 4.232, 12.031], [13.075, 11.838, 7.097], [0.212, 1.864, 1.375], [4.022, 1.091, 1.972], [2.329, 4.643, 1.443], [9.636, 9.566, 1.855], [7.448, 8.185, 5.042], [12.804, 1.35, 10.296], [6.438, 7.569, 0.584], [3.318, 1.994, 11.865], [4.033, 9.088, 5.8], [0.442, 4.74, 11.22], [5.069, 4.222, 3.856], [6.9, 7.323, 9.773], [9.834, 0.611, 2.488], [0.879, 8.162, 7.47], [9.911, 7.185, 11.939], [11.283, 7.841, 4.86], [8.908, 5.89, 2.167], [11.251, 1.866, 6.271], [2.605, 8.379, 0.492], [9.874, 12.688, 8.842], [10.165, 8.882, 8.243], [10.323, 3.177, 12.911], [1.848, 2.301, 4.91], [4.971, 11.107, 0.1], [4.663, 5.789, 7.125], [7.562, 10.834, 11.098], [9.869, 11.377, 5.044], [2.632, 2.926, 8.403], [7.396, 1.225, 5.662], [7.155, 0.934, 13.074]]}}, "structure_relaxed_by_dft": {"cubic_cell_side_angstrom": 13.189, "positions_angstrom": {"Ga": [[10.334, 5.975, 4.222], [7.528, 12.058, 5.459], [0.491, 6.054, 2.547], [4.286, 11.174, 7.2], [12.991, 3.56, 5.317], [3.985, 12.463, 3.882], [1.719, 0.679, 0.524], [10.906, 10.847, 7.302]], "Ge": [[9.355, 2.315, 4.015], [10.416, 7.539, 1.101], [1.056, 10.3, 8.667], [12.351, 7.615, 9.294], [8.184, 12.159, 0.184], [10.446, 3.769, 6.989], [4.892, 8.899, 12.208], [8.489, 2.264, 11.613], [11.025, 1.03, 0.95], [4.804, 8.168, 9.71], [10.217, 10.192, 10.472], [1.631, 2.722, 10.665], [2.472, 5.255, 8.511], [7.866, 3.05, 1.36], [1.693, 9.153, 5.174], [2.731, 10.539, 0.802], [5.514, 9.082, 3.765], [7.142, 2.63, 7.629], [3.143, 3.203, 3.108], [3.895, 6.586, 2.332], [7.654, 12.286, 9.19], [4.779, 3.444, 6.16], [9.517, 9.23, 4.089], [5.701, 4.88, 9.305], [11.765, 3.676, 10.678], [7.69, 6.572, 11.973]], "Se": [[8.87, 5.105, 5.89], [6.805, 10.842, 7.437], [9.287, 2.943, 8.83], [3.156, 11.182, 9.333], [12.527, 4.836, 7.311], [6.25, 11.505, 3.453], [2.099, 6.852, 4.157], [3.837, 5.996, 10.594], [12.784, 7.535, 0.944], [3.704, 13.153, 6.087], [1.074, 11.722, 12.869], [6.307, 1.017, 9.312], [2.275, 10.913, 3.123], [12.043, 4.471, 3.309], [10.456, 12.783, 12.374], [12.977, 9.747, 10.599], [6.959, 4.304, 12.39], [13.136, 11.698, 7.114], [13.121, 1.398, 1.947], [3.737, 1.031, 2.142], [2.245, 4.659, 1.396], [9.808, 9.767, 1.789], [7.542, 8.304, 4.986], [12.829, 1.49, 10.464], [6.604, 7.913, 0.388], [3.118, 1.959, 12.271], [4.141, 9.071, 5.96], [0.672, 4.869, 11.103], [5.169, 4.245, 3.708], [7.162, 7.077, 9.699], [9.529, 0.277, 2.605], [1.17, 8.079, 7.812], [10.009, 7.135, 11.952], [11.378, 8.026, 4.857], [9.003, 6.055, 2.235], [11.273, 1.825, 5.76], [2.763, 8.22, 0.178], [10.044, 12.483, 8.931], [10.236, 8.78, 8.264], [10.237, 3.194, 0.253], [2.058, 2.799, 5.182], [4.847, 11.131, 13.149], [4.715, 5.71, 7.091], [7.413, 10.913, 11.064], [9.893, 11.395, 5.12], [3.028, 2.819, 8.758], [7.48, 1.272, 5.411], [6.854, 1.17, 13.135]]}}, "run_times": ["a learned potential's quench at 0.5 K/ps in LAMMPS, 4 melts to a run, 4 runs (400 atoms): 9,061 to 9,252 s each on 4 vCPUs (AMD EPYC).", "a learned potential's quench of 6 small cells in LAMMPS (82 atoms): 373 s on 4 vCPUs (AMD EPYC).", "r²SCAN-D3 relaxation, 6 runs (77 to 82 atoms): 92 to 329 s each on 16 vCPUs (AMD EPYC, Intel Xeon).", "r²SCAN-D3 single point, 6 runs (77 to 82 atoms): 9 to 16 s each on 16 vCPUs (AMD EPYC).", "HSE06 single point, 6 runs (77 to 82 atoms): 28 to 50 s each on 16 vCPUs (AMD EPYC, Intel Xeon)."]}